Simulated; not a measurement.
{"subject": "Diffusion of Cl in place of N, with one N vacancy, along the Σ7 (21-30) twin boundary of TaN (WC type)", "series": ["Vacancies, alone or with a guest, diffusing along the Σ7 (21-30) twin boundary of TaN (WC type), in which the moving element changes", "Diffusion of Cl in place of N, with one N vacancy, along grain boundaries of TaN (WC type), in which the boundary changes"], "method": "Plane-wave PAW r²SCAN, at a cutoff of 510 eV, with no spin–orbit coupling, zero-point energy, tunnelling or entropy. The periodic cell has 208 sites and one defect, 9.7 Å from its images. Its size is fixed, as are the atoms at its second boundary, 13.0 Å away. The perfect crystal's cell has 128 sites, and meshes that are about as dense. A learned potential proposed the defect's forms and the hops between them, some of several atoms at once, within about 4.5 Å of the boundary. An optimiser of ours then relaxed on r²SCAN's forces the forms that might be lowest, and the forms and saddles of the lowest routes, aiming at 0.03 eV/Å, on 4 k-points and with a Gaussian smearing of 0.25 eV. Those runs had no spin. It passed by those of the host's hops that the potential, corrected by the case's DFT results, put about 0.3 eV or more under their route's top. Hops in which atoms pass from site to site in a ring round the cell were left out. Each relaxed hop was traced from end to end, in steps that move no atom by more than about 1 Å, so a short one may have no points but its ends and its top. No frequencies were calculated. Each energy is a single point on 23 k-points, with a search for lower electronic states, extrapolated from a smearing of 0.15 eV. There the program solves a few k-points and interpolates to the rest, and the search's trials take a coarser mesh. The other methods are such single points on r²SCAN's deciding structures, on 23 k-points, scaled to their own volume of TaN: PBEsol (480 eV, lengths × 0.9954) and RPBE (480 eV, lengths × 1.0098). Lengths, charges and moments are r²SCAN's. A route is a chain of hops that carries Cl on without end, at least partly along the named direction, and its migration barrier is its highest point over that defect's lowest form. A guest and its vacancy or extra atom travel together, within about half the cell's width, so routes on which they part are left out. Of the host's atoms only N was sent from site to site, so forms and routes with antisites weren't sought, though any that turned up count. They could raise or lower the barrier. Each migration barrier counts from the lowest state in its own cell, so where the boundary binds the mover it can have a higher one than the crystal and still carry more.", "known_errors": "In random cases without a gap, a second search, twice as hard and on another potential, changed the easiest direction's value by 0.03 eV on average (2% of the mean value), and by over 0.1 eV in 4 of 32, and the other direction's by 0.02 eV on average (1% of the mean value), and by over 0.1 eV in 3 of 32. In tests, mostly of metals' grain boundaries, a new search in a cell of about twice the area changed the easiest direction's value by 0.15 eV on average (8% of the mean value), and by over 0.1 eV in 7 of 12, and the other direction's by 0.13 eV on average (6% of the mean value), and by over 0.1 eV in 3 of 11. One ordered boundary or interface at 0 K isn't a real one, which is more disordered and has many routes.", "lab_check": "Too few measurements could be compared to pass or fail our migration barriers in conducting compounds. The mean error of r²SCAN was 1.56 eV for 3 loosely measured activation energies of guests in films of TiN (205% of their size, with all of ours too high). Such measurements disagree widely, and a film may have open gaps between its grains.", "clean_boundary": {"method": "r²SCAN", "crystal": "WC type", "sigma": 7, "disorientation_deg": 38.21, "energy_J_m2": 2.008, "excess_volume_A": 0.55, "work_of_separation_J_m2": 4.87, "roomiest_hole_radius_A": 2.34, "roomiest_hole_radius_in_the_bulk_A": 1.84, "repeat_in_coincidence_cells": 1, "found_by": "A search of 1,916 trials on interatomic potentials, ranked by the learned PET-MAD, varied the grains' slide, the boundary's number of atoms and its repeat, at the crystal's composition. r²SCAN relaxed the lowest candidates, and this is the lowest of those that ended soundly, or the simplest that ties with it. Another form lies within 3% of its energy.", "parted_faces": "That work of separation is to the faces that its cut leaves. "}, "doubts": ["Some of these results are doubtful; see the notes after them."], "in_the_perfect_crystal": [{"defect": "Cl in place of N, with one N vacancy", "searched": {"PET-MAD": {"starts": 41, "forms": 16, "paths": 82}, "r²SCAN": {"forms": 8, "paths": 3, "further_tops_looked_at": 2}}, "forms": [{"form": "A", "Cl": {"neighbours_A": {"Ta": [2.33, 2.33, 2.34, 2.36, 2.36, 2.36]}, "next_atom_beyond_those_A": 2.95, "Voronoi_volume_A3": 12.2, "from_the_nearest_N_site_A": 0.05, "Bader_charge_e": -1.08, "moment_muB": 0.01}, "emptiest_N_site_before_it_was_emptied": {"neighbours_A": {"Ta": [2.23, 2.23, 2.23, 2.23, 2.23, 2.23]}, "next_atom_beyond_those_A": 2.88, "Voronoi_volume_A3": 10.8}, "nearest_atom_to_that_site_now_A": 2.24, "Cl_to_that_A": 2.84, "over_the_lowest_form_eV": {"r²SCAN": 0.0}}, {"form": "B", "Cl": {"neighbours_A": {"Ta": [2.33, 2.33, 2.34, 2.34, 2.35, 2.35]}, "next_atom_beyond_those_A": 2.91, "Voronoi_volume_A3": 12.3, "from_the_nearest_N_site_A": 0.05, "Bader_charge_e": -1.08, "moment_muB": 0.02}, "emptiest_N_site_before_it_was_emptied": {"neighbours_A": {"Ta": [2.23, 2.23, 2.23, 2.23, 2.23, 2.23]}, "next_atom_beyond_those_A": 2.88, "Voronoi_volume_A3": 10.8}, "nearest_atom_to_that_site_now_A": 2.23, "Cl_to_that_A": 2.89, "over_the_lowest_form_eV": {"r²SCAN": 0.29}}, {"form": "C", "Cl": {"neighbours_A": {"Ta": [2.34, 2.34, 2.34, 2.34, 2.34, 2.34], "N": [2.91, 2.91, 2.95, 2.95, 2.95, 2.95, 2.95, 2.95]}, "next_atom_beyond_those_A": 3.68, "Voronoi_volume_A3": 12.0, "from_the_nearest_N_site_A": 0.0, "Bader_charge_e": -1.06, "moment_muB": 0.0}, "emptiest_N_site_before_it_was_emptied": {"neighbours_A": {"Ta": [2.23, 2.23, 2.23, 2.23, 2.23, 2.23]}, "next_atom_beyond_those_A": 2.88, "Voronoi_volume_A3": 10.8}, "nearest_atom_to_that_site_now_A": 2.23, "Cl_to_that_A": 5.09, "over_the_lowest_form_eV": {"r²SCAN": 0.55}}, {"form": "D", "Cl": {"neighbours_A": {"Ta": [2.21, 2.21, 2.41, 2.41, 2.41, 2.42], "N": [2.27]}, "next_atom_beyond_those_A": 3.09, "Voronoi_volume_A3": 12.8, "from_the_nearest_N_site_A": 1.55, "Bader_charge_e": -1.32}, "emptiest_N_site_before_it_was_emptied": {"neighbours_A": {"Ta": [2.23, 2.23, 2.23, 2.23, 2.23, 2.23]}, "next_atom_beyond_those_A": 2.88, "Voronoi_volume_A3": 10.8}, "nearest_atom_to_that_site_now_A": 1.56, "Cl_to_that_A": 1.56, "over_the_lowest_form_eV": {"r²SCAN": 4.23}}], "main_hops": [{"hop": 1, "between_forms": ["B", "D"], "atoms_that_move_A": [["Cl", 1.52]], "Cl_at_the_top": {"neighbours_A": {"Ta": [2.21, 2.21, 2.41, 2.41, 2.41, 2.42], "N": [2.27]}, "next_atom_beyond_those_A": 3.09, "Voronoi_volume_A3": 12.8, "Bader_charge_e": -1.32}, "top": "Its higher end, as no barrier was found between the two.", "top_over_its_two_ends_eV": {"r²SCAN": [3.93, 0.0]}, "top_over_the_lowest_form_eV": {"r²SCAN": 4.23}}, {"hop": 2, "between_forms": ["B", "C"], "atoms_that_move_A": [["N", 2.93]], "N_at_the_top": {"neighbours_A": {"Ta": [2.03, 2.03, 2.31, 2.31, 2.34, 2.34], "N": [2.22]}, "next_atom_beyond_those_A": 3.1, "Voronoi_volume_A3": 11.1, "Bader_charge_e": -1.73}, "top_over_its_two_ends_eV": {"r²SCAN": [3.95, 3.69]}, "top_over_the_lowest_form_eV": {"r²SCAN": 4.24}}], "lowest_route_in_any_direction": {"hops_in_a_repeat": 6, "repeat_A": 2.94, "highest_hop": 2, "migration_barrier_eV": {"r²SCAN": 4.24, "PBEsol": 3.74, "RPBE": 3.64}}}], "at_the_boundary": [{"defect": "Cl in place of N, with one N vacancy", "searched": {"PET-MAD": {"starts": 149, "forms": 241, "paths": 879}, "r²SCAN": {"forms": 23, "paths": 23, "further_tops_looked_at": 8}}, "forms": [{"form": "A", "Cl": {"height_A": 1.09, "neighbours_A": {"Ta": [2.37, 2.51, 2.52, 2.53, 2.55, 2.56], "N": [2.62, 2.63, 2.85, 2.85, 2.88, 2.92]}, "next_atom_beyond_those_A": 3.57, "Voronoi_volume_A3": 13.7, "from_the_nearest_N_site_A": 2.55, "Bader_charge_e": -0.88}, "emptiest_N_site_before_it_was_emptied": {"height_A": 0.99, "neighbours_A": {"Ta": [2.08, 2.08, 2.18, 2.18, 2.24]}, "next_atom_beyond_those_A": 2.6, "Voronoi_volume_A3": 10.3}, "nearest_atom_to_that_site_now_A": 2.08, "Cl_to_that_A": 3.51, "over_the_lowest_form_eV": {"r²SCAN": 0.0}}, {"form": "B", "Cl": {"height_A": 1.09, "neighbours_A": {"Ta": [2.37, 2.52, 2.54, 2.54, 2.55, 2.58], "N": [2.62, 2.62, 2.85, 2.85, 2.89, 2.92]}, "next_atom_beyond_those_A": 3.5, "Voronoi_volume_A3": 13.8, "from_the_nearest_N_site_A": 2.54, "Bader_charge_e": -0.88}, "emptiest_N_site_before_it_was_emptied": {"height_A": 0.99, "neighbours_A": {"Ta": [2.08, 2.08, 2.18, 2.18, 2.24]}, "next_atom_beyond_those_A": 2.6, "Voronoi_volume_A3": 10.3}, "nearest_atom_to_that_site_now_A": 2.08, "Cl_to_that_A": 5.37, "over_the_lowest_form_eV": {"r²SCAN": 0.04}}, {"form": "C", "Cl": {"height_A": 1.05, "neighbours_A": {"Ta": [2.33, 2.47, 2.51, 2.55, 2.55, 2.59], "N": [2.61, 2.61, 2.86, 2.89, 2.9]}, "next_atom_beyond_those_A": 3.54, "Voronoi_volume_A3": 13.8, "from_the_nearest_N_site_A": 2.55, "Bader_charge_e": -0.92}, "emptiest_N_site_before_it_was_emptied": {"height_A": 0.99, "neighbours_A": {"Ta": [2.08, 2.08, 2.18, 2.18, 2.24]}, "next_atom_beyond_those_A": 2.6, "Voronoi_volume_A3": 10.3}, "nearest_atom_to_that_site_now_A": 2.07, "Cl_to_that_A": 3.46, "over_the_lowest_form_eV": {"r²SCAN": 0.92}}, {"form": "D", "Cl": {"height_A": 1.08, "neighbours_A": {"Ta": [2.37, 2.52, 2.54, 2.55, 2.56, 2.57], "N": [2.61, 2.61, 2.85, 2.87, 2.89, 2.91]}, "next_atom_beyond_those_A": 3.5, "Voronoi_volume_A3": 13.8, "from_the_nearest_N_site_A": 2.55, "Bader_charge_e": -0.87}, "emptiest_N_site_before_it_was_emptied": {"height_A": 0.99, "neighbours_A": {"Ta": [2.08, 2.08, 2.18, 2.18, 2.24]}, "next_atom_beyond_those_A": 2.6, "Voronoi_volume_A3": 10.3}, "nearest_atom_to_that_site_now_A": 2.03, "Cl_to_that_A": 4.53, "over_the_lowest_form_eV": {"r²SCAN": 0.94}}, {"form": "E", "Cl": {"height_A": 1.05, "neighbours_A": {"Ta": [2.33, 2.44, 2.53, 2.54, 2.57, 2.59], "N": [2.61, 2.62, 2.84, 2.9, 2.9]}, "next_atom_beyond_those_A": 3.38, "Voronoi_volume_A3": 13.8, "from_the_nearest_N_site_A": 2.55, "Bader_charge_e": -0.92}, "emptiest_N_site_before_it_was_emptied": {"height_A": 0.99, "neighbours_A": {"Ta": [2.08, 2.08, 2.18, 2.18, 2.24]}, "next_atom_beyond_those_A": 2.6, "Voronoi_volume_A3": 10.3}, "nearest_atom_to_that_site_now_A": 2.08, "Cl_to_that_A": 4.5, "over_the_lowest_form_eV": {"r²SCAN": 0.96}}, {"form": "F", "Cl": {"height_A": 2.26, "neighbours_A": {"Ta": [2.29, 2.32, 2.36, 2.42, 2.43]}, "next_atom_beyond_those_A": 2.81, "Voronoi_volume_A3": 13.6, "from_the_nearest_N_site_A": 0.38, "Bader_charge_e": -1.0}, "emptiest_N_site_before_it_was_emptied": {"height_A": 0.99, "neighbours_A": {"Ta": [2.08, 2.08, 2.18, 2.18, 2.24]}, "next_atom_beyond_those_A": 2.6, "Voronoi_volume_A3": 10.3}, "nearest_atom_to_that_site_now_A": 1.53, "Cl_to_that_A": 3.48, "host_atoms_well_off_their_sites": 1, "over_the_lowest_form_eV": {"r²SCAN": 2.53}}, {"form": "G", "Cl": {"height_A": 0.94, "neighbours_A": {"Ta": [2.31, 2.33, 2.36, 2.4, 2.5], "N": [2.64, 2.7, 2.71, 2.73, 2.77, 2.79, 2.8, 2.98]}, "next_atom_beyond_those_A": 3.53, "Voronoi_volume_A3": 12.4, "from_the_nearest_N_site_A": 0.17, "Bader_charge_e": -0.79}, "emptiest_N_site_before_it_was_emptied": {"height_A": 2.26, "neighbours_A": {"Ta": [2.0, 2.12, 2.12, 2.14, 2.14]}, "next_atom_beyond_those_A": 2.54, "Voronoi_volume_A3": 10.5}, "nearest_atom_to_that_site_now_A": 1.58, "Cl_to_that_A": 3.66, "over_the_lowest_form_eV": {"r²SCAN": 2.59}}, {"form": "H", "Cl": {"height_A": 2.28, "neighbours_A": {"Ta": [2.21, 2.29, 2.29, 2.35, 2.35]}, "next_atom_beyond_those_A": 2.66, "Voronoi_volume_A3": 12.9, "from_the_nearest_N_site_A": 0.16, "Bader_charge_e": -1.06}, "emptiest_N_site_before_it_was_emptied": {"height_A": 3.28, "neighbours_A": {"Ta": [2.06, 2.13, 2.13, 2.17, 2.17]}, "next_atom_beyond_those_A": 2.71, "Voronoi_volume_A3": 10.6}, "nearest_atom_to_that_site_now_A": 1.93, "Cl_to_that_A": 4.23, "over_the_lowest_form_eV": {"r²SCAN": 3.88}}], "main_hops": [{"hop": 1, "between_forms": ["C", "D"], "atoms_that_move_A": [["Cl", 2.88]], "Cl_at_the_top": {"height_A": 0.79, "neighbours_A": {"Ta": [2.2, 2.29, 2.38, 2.42], "N": [2.47, 2.51, 2.79]}, "next_atom_beyond_those_A": 3.18, "Voronoi_volume_A3": 14.8, "Bader_charge_e": -1.01}, "top_over_its_two_ends_eV": {"r²SCAN": [2.93, 2.92]}, "top_over_the_lowest_form_eV": {"r²SCAN": 3.86}}, {"hop": 2, "between_forms": ["A", "E"], "atoms_that_move_A": [["N", 2.46]], "N_at_the_top": {"height_A": 1.21, "neighbours_A": {"Ta": [1.92, 1.95]}, "next_atom_beyond_those_A": 2.36, "Voronoi_volume_A3": 12.3, "Bader_charge_e": -1.64}, "top_over_its_two_ends_eV": {"r²SCAN": [3.88, 2.92]}, "top_over_the_lowest_form_eV": {"r²SCAN": 3.88}}, {"hop": 3, "between_forms": ["F", "G"], "atoms_that_move_A": [["Cl", 3.35], ["Ta", 1.26]], "Cl_at_the_top": {"height_A": 1.24, "neighbours_A": {"Ta": [2.31, 2.32]}, "next_atom_beyond_those_A": 2.58, "Voronoi_volume_A3": 17.4, "Bader_charge_e": -0.77, "moment_muB": 0.01}, "top_over_its_two_ends_eV": {"r²SCAN": [3.79, 3.72]}, "top_over_the_lowest_form_eV": {"r²SCAN": 6.32}}, {"hop": 4, "between_forms": ["H", "F"], "atoms_that_move_A": [["N", 2.67]], "N_at_the_top": {"height_A": 2.0, "neighbours_A": {"Ta": [1.93, 1.99, 2.03]}, "next_atom_beyond_those_A": 2.46, "Voronoi_volume_A3": 12.2, "Bader_charge_e": -1.57}, "top_over_its_two_ends_eV": {"r²SCAN": [2.59, 3.94]}, "top_over_the_lowest_form_eV": {"r²SCAN": 6.47}}], "lowest_route_along_[0001]": {"hops_in_a_repeat": 6, "repeat_A": {"[0001]": 2.88, "[4-510]": 0.0}, "highest_hop": 2, "migration_barrier_eV": {"r²SCAN": 3.88, "PBEsol": 3.71, "RPBE": 3.5}}, "lowest_route_along_[4-510]": {"hops_in_a_repeat": 19, "repeat_A": {"[0001]": 0.0, "[4-510]": 7.77}, "highest_hop": 4, "migration_barrier_eV": {"r²SCAN": 6.47, "PBEsol": 6.09, "RPBE": 5.82}}}], "result": {"in the perfect crystal": {"migration_barrier_eV": {"r²SCAN": 4.24, "PBEsol": 3.74, "RPBE": 3.64}}, "along [0001]": {"migration_barrier_eV": {"r²SCAN": 3.88, "PBEsol": 3.71, "RPBE": 3.5}}, "along [4-510]": {"migration_barrier_eV": {"r²SCAN": 6.47, "PBEsol": 6.09, "RPBE": 5.82}}, "segregation_energy_eV_negative_if_bound": {"r²SCAN": -5.4, "PBEsol": -5.19, "RPBE": -4.94}, "easiest_top_over_the_lowest_state_in_the_perfect_crystal_eV": {"r²SCAN": -1.53, "PBEsol": -1.48, "RPBE": -1.44}, "easiest_direction_less_the_perfect_crystal_eV": {"r²SCAN": -0.36, "PBEsol": -0.03, "RPBE": -0.13}, "agreement": "In r²SCAN and RPBE the migration barrier is lower along the boundary. In PBEsol the difference is within 0.05 eV of zero. They span 0.33 eV, or 92% of the largest.", "with_the_segregation_energy_counted": {"about": "That difference plus the segregation energy is the change in the activation energy of the flux that this defect carries, while it's dilute and in equilibrium with the perfect crystal. A strongly bound one soon fills its sites, and then gains less. Another defect may carry more.", "easiest_direction_less_the_perfect_crystal_eV": {"r²SCAN": -5.77, "PBEsol": -5.22, "RPBE": -5.08}, "agreement": "The methods agree on the sign. In r²SCAN, PBEsol and RPBE that flux has a lower activation energy along the boundary. They span 0.69 eV, or 12% of the largest."}, "log10_rates": {"about": "The common logarithm of (kT/h) exp(−E/kT), per second, with that migration barrier as E. The prefactor is assumed, and entropies and correlation are left out, so it may be off by a few powers of ten. It's for a defect that is already there.", "at_100_C": {"easiest direction": {"r²SCAN": -39.5, "PBEsol": -37.2, "RPBE": -34.4, "spread": 5.1}, "perfect crystal": {"r²SCAN": -44.4, "PBEsol": -37.6, "RPBE": -36.3, "spread": 8.1}}, "at_400_C": {"easiest direction": {"r²SCAN": -15.9, "PBEsol": -14.6, "RPBE": -13.1, "spread": 2.8}, "perfect crystal": {"r²SCAN": -18.6, "PBEsol": -14.9, "RPBE": -14.1, "spread": 4.5}}}}, "structures": {"of": "Cl in place of N, with one N vacancy, at the boundary, relaxed in r²SCAN", "cell_A": [[5.7695, 7.7693, 0.0], [-5.7695, 7.7693, 0.0], [0.0, 0.0, 26.0802]], "boundary_at_z_A": 13.04, "symbols": "Ta Ta Ta Ta Ta Ta Ta Ta Ta Ta Ta Ta Ta Ta Ta Ta N N N N N N N N N N N N Ta Ta Ta Ta Ta Ta Ta Ta Ta Ta Ta Ta Ta Ta Ta Ta Ta Ta Ta Ta Ta Ta Ta Ta Ta Ta Ta Ta Ta Ta Ta Ta Ta Ta Ta Ta Ta Ta Ta Ta Ta Ta Ta Ta Ta Ta Ta Ta Ta Ta Ta Ta Ta Ta Ta Ta Ta Ta Ta Ta Ta Ta Ta Ta Ta Ta Ta Ta Ta Ta Ta Ta Ta Ta Ta Ta Ta Ta Ta Ta Ta Ta Ta Ta Ta Ta Ta Ta N N N N N N N N N N N N N N N N N N N N N N N N N N N N N N N N N N N N N N N N N N N N N N N N N N N N N N N N N N N N N N N N N N N N N N N N N N N N N N N N N N N N N N N N N N Cl", "lowest_form_A": [[-1.44, 10.6, 0.33], [-1.44, 14.56, 1.42], [-1.44, 12.93, 24.48], [-2.88, 7.93, 25.13], [1.44, 2.83, 0.33], [1.44, 6.79, 1.42], [1.44, 5.16, 24.48], [0.0, 0.16, 25.13], [1.44, 10.6, 0.33], [1.44, 14.56, 1.42], [1.44, 12.93, 24.48], [0.0, 7.93, 25.13], [4.33, 10.6, 0.33], [4.33, 14.56, 1.42], [4.33, 12.93, 24.48], [2.88, 7.93, 25.13], [-1.44, 12.62, 1.13], [-1.44, 9.42, 24.72], [-2.88, 11.55, 25.09], [1.44, 4.85, 1.13], [1.44, 1.65, 24.72], [0.0, 3.78, 25.09], [1.44, 12.62, 1.13], [1.44, 9.42, 24.72], [0.0, 11.55, 25.09], [4.33, 12.62, 1.13], [4.33, 9.42, 24.72], [2.88, 11.55, 25.09], [-2.88, 11.97, 2.54], [-2.88, 9.24, 3.48], [-2.88, 14.26, 4.42], [-2.88, 11.49, 5.43], [-2.88, 8.71, 6.37], [-2.89, 13.71, 7.33], [-2.88, 10.95, 8.35], [-2.87, 8.16, 9.24], [-2.88, 13.16, 10.24], [-1.43, 10.36, 11.47], [-2.89, 15.41, 12.07], [-1.5, 12.69, 13.37], [-1.45, 8.76, 14.45], [-2.89, 11.31, 15.56], [-2.89, 14.06, 16.54], [-2.89, 9.04, 17.46], [-2.89, 11.81, 18.47], [-2.89, 14.6, 19.43], [-2.88, 9.6, 20.38], [-2.88, 12.37, 21.38], [-2.88, 15.15, 22.3], [-2.88, 10.19, 23.31], [0.0, 4.2, 2.54], [0.0, 1.47, 3.48], [0.0, 6.5, 4.43], [0.0, 3.72, 5.43], [0.0, 0.94, 6.36], [0.0, 5.94, 7.34], [0.01, 3.18, 8.33], [0.0, 0.4, 9.2], [0.01, 5.36, 10.27], [1.46, 2.61, 11.45], [0.01, 7.61, 12.09], [1.43, 4.98, 13.39], [1.5, 1.05, 14.45], [0.0, 3.57, 15.58], [-0.0, 6.29, 16.53], [0.0, 1.27, 17.47], [0.0, 4.05, 18.47], [-0.0, 6.83, 19.42], [0.0, 1.83, 20.38], [0.0, 4.61, 21.38], [0.0, 7.38, 22.3], [0.0, 2.42, 23.31], [0.0, 11.97, 2.54], [0.0, 9.24, 3.48], [0.0, 14.26, 4.42], [0.0, 11.49, 5.43], [0.0, 8.71, 6.38], [0.0, 13.71, 7.33], [-0.01, 10.95, 8.35], [-0.0, 8.16, 9.25], [-0.0, 13.17, 10.25], [1.43, 10.36, 11.43], [-0.0, 15.51, 11.94], [1.51, 12.66, 13.37], [1.44, 8.74, 14.46], [-0.01, 11.3, 15.55], [-0.0, 14.03, 16.62], [-0.0, 9.04, 17.46], [-0.0, 11.8, 18.48], [-0.0, 14.6, 19.44], [-0.0, 9.6, 20.38], [0.0, 12.37, 21.38], [0.0, 15.15, 22.31], [0.0, 10.19, 23.31], [2.88, 11.97, 2.54], [2.88, 9.24, 3.48], [2.88, 14.26, 4.42], [2.88, 11.49, 5.43], [2.88, 8.71, 6.37], [2.89, 13.71, 7.34], [2.88, 10.95, 8.34], [2.88, 8.16, 9.23], [2.88, 13.14, 10.27], [4.33, 10.41, 11.42], [2.89, 15.4, 12.08], [4.33, 12.72, 13.38], [4.27, 8.8, 14.46], [2.89, 11.32, 15.58], [2.89, 14.05, 16.54], [2.89, 9.04, 17.47], [2.89, 11.81, 18.48], [2.88, 14.6, 19.43], [2.88, 9.6, 20.38], [2.88, 12.37, 21.38], [2.88, 15.15, 22.3], [2.88, 10.19, 23.31], [-1.44, 10.38, 2.4], [-1.44, 15.42, 3.29], [-1.44, 12.6, 4.15], [-1.44, 9.81, 5.1], [-1.44, 14.81, 6.04], [-1.44, 12.04, 7.03], [-1.44, 9.28, 7.99], [-1.44, 14.26, 8.91], [-1.44, 8.51, 10.79], [-1.44, 13.85, 11.7], [-1.44, 10.71, 13.99], [-1.46, 12.87, 15.47], [-1.45, 7.88, 16.32], [-1.45, 10.69, 17.18], [-1.44, 13.48, 18.16], [-1.44, 8.49, 19.09], [-1.44, 11.26, 20.06], [-1.44, 14.03, 21.03], [-1.44, 9.06, 21.97], [-1.44, 11.72, 22.8], [-1.44, 14.82, 23.82], [1.44, 2.61, 2.4], [1.44, 7.66, 3.29], [1.44, 4.83, 4.15], [1.44, 2.04, 5.1], [1.44, 7.04, 6.05], [1.44, 4.27, 7.03], [1.45, 1.52, 7.97], [1.44, 6.49, 8.92], [1.48, 3.84, 9.8], [1.47, 0.76, 10.72], [1.48, 6.11, 11.68], [0.02, 4.0, 12.05], [1.46, 2.97, 14.08], [1.45, 5.16, 15.45], [1.44, 0.1, 16.34], [1.44, 2.93, 17.19], [1.44, 5.73, 18.15], [1.44, 0.73, 19.09], [1.44, 3.5, 20.06], [1.44, 6.26, 21.03], [1.44, 1.29, 21.97], [1.44, 3.95, 22.8], [1.44, 7.05, 23.82], [1.44, 10.38, 2.4], [1.44, 15.42, 3.29], [1.44, 12.6, 4.15], [1.44, 9.81, 5.1], [1.44, 14.81, 6.04], [1.44, 12.04, 7.03], [1.44, 9.28, 7.98], [1.45, 14.26, 8.92], [1.42, 11.61, 9.8], [1.44, 8.49, 10.77], [1.4, 13.9, 11.7], [-1.44, 11.61, 9.85], [1.42, 10.68, 14.09], [1.46, 12.87, 15.47], [1.44, 7.87, 16.33], [1.44, 10.69, 17.19], [1.44, 13.49, 18.17], [1.44, 8.49, 19.09], [1.44, 11.26, 20.07], [1.44, 14.04, 21.03], [1.44, 9.06, 21.97], [1.44, 11.72, 22.8], [1.44, 14.82, 23.82], [4.33, 10.38, 2.4], [4.33, 15.42, 3.29], [4.33, 12.6, 4.15], [4.33, 9.81, 5.1], [4.33, 14.81, 6.05], [4.33, 12.04, 7.02], [4.32, 9.29, 7.97], [4.33, 14.26, 8.93], [4.32, 11.6, 9.76], [4.31, 8.53, 10.72], [4.32, 13.9, 11.68], [2.88, 11.76, 12.05], [4.33, 10.71, 14.15], [4.32, 12.92, 15.45], [4.33, 7.87, 16.35], [4.33, 10.7, 17.19], [4.32, 13.5, 18.15], [4.33, 8.5, 19.1], [4.33, 11.27, 20.07], [4.33, 14.04, 21.03], [4.33, 9.06, 21.97], [4.33, 11.72, 22.8], [4.33, 14.82, 23.82], [-0.0, 14.58, 14.13]], "top_of_the_easiest_route_A": [[-1.44, 10.6, 0.33], [-1.44, 14.56, 1.42], [-1.44, 12.93, 24.48], [-2.88, 7.93, 25.13], [1.44, 2.83, 0.33], [1.44, 6.79, 1.42], [1.44, 5.16, 24.48], [0.0, 0.16, 25.13], [1.44, 10.6, 0.33], [1.44, 14.56, 1.42], [1.44, 12.93, 24.48], [0.0, 7.93, 25.13], [4.33, 10.6, 0.33], [4.33, 14.56, 1.42], [4.33, 12.93, 24.48], [2.88, 7.93, 25.13], [-1.44, 12.62, 1.13], [-1.44, 9.42, 24.72], [-2.88, 11.55, 25.09], [1.44, 4.85, 1.13], [1.44, 1.65, 24.72], [0.0, 3.78, 25.09], [1.44, 12.62, 1.13], [1.44, 9.42, 24.72], [0.0, 11.55, 25.09], [4.33, 12.62, 1.13], [4.33, 9.42, 24.72], [2.88, 11.55, 25.09], [-2.88, 11.97, 2.54], [-2.88, 9.24, 3.47], [-2.87, 14.26, 4.42], [-2.87, 11.48, 5.42], [-2.87, 8.7, 6.36], [-2.86, 13.69, 7.34], [-2.86, 10.93, 8.32], [-2.86, 8.16, 9.23], [-2.84, 13.09, 10.31], [-1.44, 10.46, 11.5], [-2.93, 15.43, 12.13], [-1.67, 12.9, 13.54], [-1.48, 8.84, 14.44], [-2.92, 11.34, 15.6], [-2.92, 14.08, 16.57], [-2.91, 9.06, 17.47], [-2.9, 11.83, 18.49], [-2.9, 14.61, 19.44], [-2.9, 9.61, 20.38], [-2.9, 12.38, 21.38], [-2.89, 15.16, 22.31], [-2.89, 10.19, 23.31], [0.0, 4.2, 2.54], [0.01, 1.47, 3.48], [0.01, 6.49, 4.42], [0.01, 3.71, 5.42], [0.02, 0.93, 6.36], [0.02, 5.92, 7.34], [0.02, 3.17, 8.33], [0.02, 0.37, 9.22], [0.03, 5.35, 10.28], [1.44, 2.61, 11.45], [-0.0, 7.63, 12.08], [1.38, 5.0, 13.4], [1.48, 1.07, 14.46], [-0.02, 3.58, 15.59], [-0.03, 6.31, 16.53], [-0.02, 1.29, 17.48], [-0.02, 4.07, 18.48], [-0.02, 6.84, 19.43], [-0.01, 1.84, 20.39], [-0.01, 4.61, 21.38], [-0.01, 7.39, 22.3], [-0.0, 2.42, 23.31], [0.0, 11.97, 2.54], [0.01, 9.23, 3.47], [0.01, 14.26, 4.42], [0.02, 11.47, 5.42], [0.02, 8.69, 6.36], [0.02, 13.69, 7.3], [0.02, 10.91, 8.31], [0.01, 8.15, 9.25], [0.08, 13.1, 10.14], [1.48, 10.34, 11.45], [0.01, 15.46, 11.96], [1.49, 12.68, 13.34], [1.42, 8.76, 14.45], [-0.03, 11.34, 15.56], [-0.02, 14.04, 16.65], [-0.02, 9.05, 17.46], [-0.02, 11.82, 18.49], [-0.01, 14.61, 19.45], [-0.01, 9.61, 20.38], [-0.01, 12.38, 21.38], [-0.01, 15.16, 22.31], [-0.0, 10.19, 23.31], [2.89, 11.97, 2.54], [2.89, 9.23, 3.48], [2.9, 14.26, 4.42], [2.9, 11.47, 5.42], [2.9, 8.69, 6.37], [2.91, 13.7, 7.32], [2.9, 10.92, 8.33], [2.89, 8.12, 9.26], [2.92, 13.13, 10.26], [4.34, 10.38, 11.41], [2.91, 15.42, 12.07], [4.31, 12.72, 13.37], [4.25, 8.8, 14.49], [2.86, 11.34, 15.58], [2.87, 14.07, 16.54], [2.87, 9.06, 17.48], [2.87, 11.83, 18.48], [2.87, 14.61, 19.43], [2.87, 9.61, 20.39], [2.88, 12.38, 21.38], [2.88, 15.16, 22.3], [2.88, 10.19, 23.31], [-1.44, 10.38, 2.39], [-1.43, 15.42, 3.29], [-1.43, 12.59, 4.14], [-1.43, 9.8, 5.09], [-1.43, 14.8, 6.04], [-1.43, 12.02, 7.0], [-1.42, 9.26, 7.96], [-1.41, 14.21, 8.94], [-1.43, 8.57, 10.77], [-0.83, 12.71, 11.83], [-1.5, 10.81, 14.02], [-1.47, 12.9, 15.58], [-1.47, 7.91, 16.3], [-1.46, 10.7, 17.19], [-1.46, 13.5, 18.2], [-1.46, 8.51, 19.09], [-1.46, 11.28, 20.07], [-1.45, 14.04, 21.04], [-1.45, 9.06, 21.97], [-1.45, 11.72, 22.8], [-1.45, 14.82, 23.82], [1.45, 2.61, 2.39], [1.45, 7.65, 3.29], [1.45, 4.82, 4.15], [1.46, 2.03, 5.09], [1.46, 7.03, 6.05], [1.46, 4.26, 7.02], [1.46, 1.5, 7.96], [1.46, 6.46, 8.94], [1.49, 3.82, 9.8], [1.48, 0.75, 10.72], [1.45, 6.12, 11.69], [0.0, 3.99, 12.05], [1.43, 2.99, 14.1], [1.41, 5.18, 15.48], [1.43, 0.13, 16.35], [1.42, 2.95, 17.2], [1.42, 5.74, 18.16], [1.43, 0.74, 19.1], [1.43, 3.51, 20.07], [1.43, 6.27, 21.03], [1.44, 1.3, 21.98], [1.44, 3.96, 22.8], [1.44, 7.05, 23.82], [1.45, 10.38, 2.39], [1.45, 15.42, 3.28], [1.45, 12.59, 4.14], [1.46, 9.79, 5.09], [1.46, 14.8, 6.03], [1.47, 12.02, 7.01], [1.46, 9.25, 7.98], [1.5, 14.26, 8.88], [1.46, 11.57, 9.76], [1.43, 8.48, 10.75], [1.47, 13.92, 11.68], [-1.44, 11.54, 9.74], [1.38, 10.71, 14.06], [1.44, 12.88, 15.47], [1.42, 7.89, 16.33], [1.42, 10.7, 17.19], [1.43, 13.5, 18.18], [1.42, 8.51, 19.1], [1.43, 11.28, 20.07], [1.43, 14.04, 21.04], [1.43, 9.06, 21.97], [1.44, 11.72, 22.8], [1.44, 14.82, 23.82], [4.33, 10.38, 2.4], [4.34, 15.42, 3.28], [4.34, 12.59, 4.15], [4.34, 9.8, 5.1], [4.35, 14.8, 6.04], [4.35, 12.02, 7.02], [4.34, 9.26, 7.98], [4.35, 14.24, 8.93], [4.34, 11.59, 9.75], [4.32, 8.46, 10.76], [4.33, 13.92, 11.67], [2.89, 11.75, 12.04], [4.31, 10.72, 14.16], [4.3, 12.94, 15.44], [4.31, 7.89, 16.37], [4.31, 10.72, 17.2], [4.31, 13.51, 18.15], [4.31, 8.52, 19.11], [4.31, 11.28, 20.07], [4.32, 14.04, 21.03], [4.32, 9.07, 21.98], [4.32, 11.72, 22.8], [4.32, 14.82, 23.82], [0.02, 14.59, 14.14]]}, "notes_on_the_results": {"doubts": ["For Cl in place of N, with one N vacancy, in the perfect crystal: the final single point at its lowest form is magnetic, which lowers it by 0.13 eV in r²SCAN, and it wasn't relaxed in that state."]}, "run_times": ["search for forms and paths on the learned potential PET-MAD (207 atoms): 11,337 s on 16 vCPUs (AMD EPYC).", "r²SCAN relaxations of forms, paths and saddles in the DFT code, 14 runs (207 atoms): 29 to 321 s each on one H100.", "force constants on the learned potential PET-MAD, from which DFT's optimiser starts, 13 runs (207 atoms): 51 to 329 s each on 8 vCPUs (AMD EPYC, Intel Xeon).", "search for forms and paths on the learned potential PET-MAD, 11 runs (127 to 207 atoms): 3 to 2,925 s each on 8 vCPUs (AMD EPYC, Intel Xeon).", "r²SCAN single point, with a search for lower electronic states, in the DFT code, 17 runs (127 to 207 atoms): 55 to 122 s each on one H100.", "PBEsol stresses of the perfect crystal, for its lattice, in the DFT code (2 atoms): 7 s on 16 vCPUs (AMD EPYC).", "PBEsol single point, with a search for lower electronic states, in the DFT code, 8 runs (127 to 207 atoms): 27 to 63 s each on one H100.", "RPBE stresses of the perfect crystal, for its lattice, in the DFT code (2 atoms): 10 s on 16 vCPUs (AMD EPYC).", "RPBE single point, with a search for lower electronic states, in the DFT code, 8 runs (127 to 207 atoms): 26 to 55 s each on one H100.", "r²SCAN single point, with a search for lower electronic states, in the DFT code, 2 runs (128 to 208 atoms): 491 to 4,713 s each on 16 vCPUs (AMD EPYC, AMD EPYC 9755).", "PBEsol single point, with a search for lower electronic states, in the DFT code, 2 runs (128 to 208 atoms): 308 to 1,397 s each on 16 vCPUs (AMD EPYC, Intel Xeon 6975P-C).", "RPBE single point, with a search for lower electronic states, in the DFT code, 2 runs (128 to 208 atoms): 261 to 1,373 s each on 16 vCPUs (AMD EPYC, Intel Xeon 6975P-C).", "r²SCAN relaxations of forms, paths and saddles in the DFT code, 11 runs (127 atoms): 400 to 5,904 s each on 8 vCPUs (AMD EPYC 9755)."]}